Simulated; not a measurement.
{"formula": "Fr2KScF6", "space_group": "Fm-3m", "property": "effective masses", "method": {"name": "r²SCAN without spin–orbit coupling or phonons, as the bare bands' conductivity masses, averaged over each edge's carriers at 300 K", "program": "The DFT code and BoltzTraP2 26.3.1"}, "notes": ["The distance to the next band is the least at one k-point, among the states within 0.1 eV of the edge.", "Spin–orbit coupling on its heavy atoms can change the masses markedly.", "Coordinates of k are in the reciprocal axes of the conventional cell.", "The remaining notes are on the crystal's structure and ground state.", "Nearly all the compounds of Fr from which the hull is built are copies of like elements' compounds, so a missing competing phase is likelier than usual.", "The gap of a halide in r²SCAN is typically 25 to 35% too narrow, by our tests.", "With spin–orbit coupling a gap in r²SCAN is usually too narrow, so it needn't be nearer the real one than the gap without."], "caution": "Some of these results are doubtful; see the notes after them.", "structure": {"cell": {"a": 9.265}, "sites": [["Fr", "8c", 0.25, 0.25, 0.25], ["K", "4a", 0, 0, 0], ["Sc", "4b", 0.5, 0.5, 0.5], ["F", "24e", 0.2813, 0, 0]], "relaxed_in": "r²SCAN", "starting_structure": "a guess, made by putting other elements into another crystal's structure, with its cell estimated from like compounds, by learned potentials and a fit to DFT's volumes"}, "values": {"electron_mass_mₑ": 0.42, "electron_density_of_states_mass_mₑ": 0.42, "effective_density_of_conduction_states_at_300_K_per_cm3": 6.7e+18, "conduction_bottom_at": "Γ", "distance_to_the_next_conduction_band_eV": 0.25, "hole_mass_mₑ": 17, "hole_density_of_states_mass_mₑ": 41, "effective_density_of_valence_states_at_300_K_per_cm3": 6.5e+21, "valence_top_at": "near k = (0.57, 0.57, 0)", "distance_to_the_next_valence_band_eV": 0.0}, "ground_state": {"method": "r²SCAN", "program": "dft", "energy_above_hull_meV_per_atom": 0, "magnetic_order": "none"}, "notes_on_the_results": {"notes": ["A check of the slopes at some points suggests that the interpolation makes the holes about 13% too heavy."], "on_the_method": {"known_error": "We have no test on bands as narrow as its holes', whose masses depend strongly on the functional, and whose real carriers often hop as small polarons, while in our tests the electrons' masses of 12 semiconductors were 8% off HSE06's."}}, "run_times": {"this_property": ["r²SCAN single point with band energies, 3 runs (10 atoms, 4×4×4 k-mesh): from 5 s (bands at 20 k-points) to 9 s (bands at 75 k-points) on 4 vCPUs, summing to 19 s.", "r²SCAN single point with band energies, 3 runs (10 atoms, 4×4×4 k-mesh): from 8 s (bands at 123 k-points) to 25 s (bands at 320 k-points) on 16 vCPUs (Intel Xeon), summing to 52 s.", "BoltzTraP2, band interpolation and Boltzmann transport (10 atoms, 13 bands, 178 irreducible k-points): 9 s on 4 vCPUs (Intel Xeon).", "Together these used 16 vCPU-minutes."]}}